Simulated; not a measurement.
{"reaction": "TiF4 + SiCl3 → TiF3 + SiCl3F", "what": "Abstraction in the gas: SiCl3 takes F from Ti.", "about": "One reaction of two uncharged molecules in the gas. The first is a precursor for atomic layer or chemical vapour deposition, a fragment of one or the product of its earlier exchanges, and the other a co-reactant, etchant, by-product or radical that it may meet. Such reactions run where doses overlap, and are only analogues of those on a surface. The reaction was listed by rule, so the same pair may react faster in another way, and its molecules may never have been made. Each is taken as a monomer, though some, such as BH3 and many of Al's, dimerise. Formulas show which atoms are joined, and no multiple bonds.", "method": {"program": "PySCF 2.15.1, in Gaussian basis sets with density fitting. Elements beyond Kr have scalar-relativistic core potentials, and lighter ones no relativity.", "search": "The learned potential OrbMol-v2 searched each molecule's shapes, conformers and spins. It sought the path from random guesses with the bonds half made, and by drawing the free molecules together, and followed each saddle down on both sides. Isomers of one complex are taken to interconvert freely.", "structures": "The lowest few forms of each molecule and the lowest path's saddles were relaxed in ωB97X-D3(BJ), in def2-TZVP with def2-SVP on C and H. So were that path's intermediates, and the reactants' complex and the deepest one where the potential binds them by over 34 kJ/mol, in one whole spin. That functional also gave the harmonic vibrations (by finite differences), the dipoles, the Mayer bond orders and the Hirshfeld charges, whose free atoms are spherical, spin-restricted Hartree–Fock ones.", "energies": "Single points on those structures in def2-TZVPD, with no counterpoise correction. ωB97M-V is the main method, and each molecule has the spin that is lowest in it. Open shells are unrestricted, and so is a singlet saddle, pair's complex or molecule with a partly filled d shell, where ωB97X-D3(BJ) finds that lower. Those states were tested for stability only in that functional, from which the others start. The d⁰ molecules of Cr, Ru and Os were tested too, unless a doubt says otherwise, but are taken as open shells only where all four functionals prefer that by 8 kJ/mol or more, since exact exchange favours it. Other singlet molecules are restricted and untested. r²SCAN has no exact exchange, and usually puts barriers too low. Spin–orbit coupling is left out, but for the levels of free O, OH and halogen atoms, which are from separate first-order PBE0 runs in our DFT code.", "CCSD(T)": "On restricted Hartree–Fock orbitals with a frozen core, in def2-TZVPP, plus MP2's change on going to def2-QZVPP. It isn't extrapolated to a complete basis. Transition metals' outer s and p shells, and the d shells of Ga to Br and In to I, are correlated in these valence bases with no counterpoise correction, which overbinds their saddles and complexes (by up to 26 kJ/mol, or 39%, in a few tests in MP2).", "thermal_terms": "Ideal gases at 1 bar, of rigid rotors with unscaled harmonic vibrations, each in one conformer. The entropy of modes under about 100 cm⁻¹ is damped by Grimme's formula. All the methods share these terms.", "rates": "Transition-state theory from the free reactants over each saddle, with Eckart's tunnelling. That is in series with their meeting, as hard spheres 5 Å across, and with the products' parting, by detailed balance with such a meeting (or for a single product, with its falling apart at kT/h). They're forward rates, in the limit of high pressure, with any complex in a steady state. An error of 10 kJ/mol changes one eightfold at 300 °C. The shared entropies' error can be tenfold too, and isn't in the spread."}, "known_errors": ["Against measurements on small molecules, ωB97M-V missed three of our five marks. Its reaction enthalpies are off by 7 kJ/mol on average (8%) in 27 cases with no transition metal, which passed, and by 20 (24%) in 14 with one, which missed. Its 16 rates of abstraction are off threefold on average, which passed. Its 12 other rates are off twentyfold, and their changes between like cases by 106%, which missed. The worst are its only two of transition metals: Ti(NMe2)4 with NH3 is ten million times too slow, for no known reason, and Fe(CO)4 with H2, which changes spin, 20,000 times too fast. Its 20 activation energies are off by 7 kJ/mol (42%), which missed. In that order CCSD(T), which lacks that Ti case, is off by 6%, 16%, elevenfold, eightfold and 21%. Four more cases have no calculated rate. Nearly all the rates are of silanes and germanes, and none is of Mo, W, Ru, Rh or Ir, nor of an exchange between centres, a silylation, an addition to an oxo or a transfer of O.", "In 47 random cases with a rate, most of them small, a separate search from other random starts gave one over ten times higher in 1 (2%), by 300,000 times, and over ten times lower in 2.", "DFT refines only the potential's lowest saddle for a stage, unless that fails. "], "molecules": {"TiF4": {"spin": "singlet", "reacting_bonds": ["Ti–F 1.74 Å, order 0.98"], "dipole_D": 0.0, "symmetry_number": 12}, "SiCl3": {"spin": "doublet", "dipole_D": 0.59, "symmetry_number": 3}, "TiF3": {"spin": "doublet", "dipole_D": 0.01, "symmetry_number": 6}, "SiCl3F": {"spin": "singlet", "reacting_bonds": ["Si–F 1.58 Å, order 1.18"], "charges_e": ["Si +0.42"], "dipole_D": 0.54, "symmetry_number": 3}}, "reaction_enthalpy_at_298_K_kJ_mol": {"ωB97M-V": -112.8, "PW6B95-D3(BJ)": -94.6, "PBE0-D3(BJ)": -80.2, "r²SCAN-D4": -47.8, "CCSD(T)": -103.2, "range": "65.0 kJ/mol, 74% of their mean size", "signs": "agree"}, "of_which_zero_point_kJ_mol": 0.1, "reaction_entropy_at_298_K_J_mol_K": 6.6, "ωB97M-V_reaction_free_energy_at_1_bar_kJ_mol": {"100 °C": -115.2, "200 °C": -115.6, "300 °C": -116.0, "400 °C": -116.3}, "paths": [{"whole_spin": "doublet", "tries": 192, "path": "The lowest found. A lower one may exist.", "stages": [{"saddle_between": "the reactants' complex and the products' complex, by descents in DFT", "imaginary_mode_cm-1": "198i", "enthalpy_over_the_free_reactants_at_298_K_kJ_mol": {"ωB97M-V": 32.5, "PW6B95-D3(BJ)": 28.5, "PBE0-D3(BJ)": 30.8, "r²SCAN-D4": 26.2, "CCSD(T)": 37.9, "range": "11.7 kJ/mol, 38% of their mean size", "signs": "agree"}, "of_which_zero_point_kJ_mol": 1.3, "entropy_at_298_K_J_mol_K": -151.8, "parting": ["Ti–F 1.88 Å, order 0.60"], "forming": ["Si–F 2.14 Å, order 0.34"], "other_bonds_between_the_two": ["Ti–Si 2.72 Å, order 0.44"], "charge_on_the_first_reactants_atoms_e": -0.13, "spin_on_them": 0.47, "structure_Å": "Ti 0.00 0.00 0.00; F 0.64 0.90 1.35; F -1.35 0.78 -0.77; F -0.18 -1.86 0.24; F 1.29 -0.18 -1.18; Cl -2.64 0.24 2.55; Si -1.67 -1.33 1.68; Cl -0.68 -2.34 3.11; Cl -3.03 -2.46 0.71"}], "lowest_complexes_found": [{"what": "the products' complex", "enthalpy_over_the_free_reactants_at_298_K_kJ_mol": {"ωB97M-V": -133.3, "PW6B95-D3(BJ)": -115.9, "PBE0-D3(BJ)": -95.8, "r²SCAN-D4": -64.0, "range": "69.3 kJ/mol, 68% of their mean size", "signs": "agree"}, "entropy_at_298_K_J_mol_K": -133.5, "parting": ["Ti–F 2.29 Å, order 0.14"], "forming": ["Si–F 1.62 Å, order 0.94"], "charge_on_the_first_reactants_atoms_e": -0.3, "spin_on_them": 0.99}, {"what": "the reactants' complex", "enthalpy_over_the_free_reactants_at_298_K_kJ_mol": {"ωB97M-V": -9.2, "PW6B95-D3(BJ)": -11.7, "PBE0-D3(BJ)": -7.3, "r²SCAN-D4": -9.4, "range": "4.4 kJ/mol, 47% of their mean size", "signs": "agree"}, "entropy_at_298_K_J_mol_K": -131.6, "parting": ["Ti–F 1.76 Å, order 0.92"], "forming": ["Si–F 3.07 Å, order 0.02"], "charge_on_the_first_reactants_atoms_e": -0.11, "spin_on_them": 0.01}]}], "rates": {"°C": [100, 200, 300, 400], "log10_rate_constant_cm3_per_molecule_and_s": {"ωB97M-V": [-19.0, -18.0, -17.3, -16.8], "PW6B95-D3(BJ)": [-18.5, -17.6, -17.0, -16.5], "PBE0-D3(BJ)": [-18.8, -17.8, -17.2, -16.7], "r²SCAN-D4": [-18.1, -17.3, -16.7, -16.3], "CCSD(T)": [-19.8, -18.6, -17.8, -17.2], "range": [1.7, 1.3, 1.1, 0.9]}, "ωB97M-V_log10_chance_per_collision": [-9.5, -8.5, -7.9, -7.4], "ωB97M-V_limited_at_300_°C_by": "a saddle", "ωB97M-V_tunnelling_factor_at_the_highest_saddle": [1.0, 1.0, 1.0, 1.0]}, "run_times": ["search over shapes, conformers and spins, with the learned potential OrbMol-v2, 4 runs (4 to 5 atoms): 13 to 20 s each on 4 vCPUs (AMD EPYC).", "ωB97X-D3(BJ) relaxations and vibrations, and single points in four functionals, in PySCF, 2 runs (5 atoms): 98 to 105 s each on 8 vCPUs (AMD EPYC).", "ωB97X-D3(BJ) relaxations and vibrations, and single points in four functionals, in PySCF (4 atoms): 217 s on 4 vCPUs (AMD EPYC).", "ωB97X-D3(BJ) relaxations and vibrations, and single points in four functionals, in PySCF (4 atoms): 123 s on 16 vCPUs (AMD EPYC).", "search for a reaction's path, with the learned potential OrbMol-v2, 2 runs (9 atoms): 145 to 264 s each on 16 vCPUs (AMD EPYC).", "ωB97X-D3(BJ) saddle search and vibrations, and single points in four functionals, in PySCF (9 atoms): 2,388 s on 16 vCPUs (AMD EPYC).", "ωB97X-D3(BJ) relaxation of a complex, its vibrations, and single points in four functionals, in PySCF, 2 runs (9 atoms): 1,389 to 1,562 s each on 16 vCPUs (AMD EPYC).", "CCSD(T) in a triple-zeta basis, and MP2 in that and a quadruple-zeta one, in PySCF (9 atoms): 22,004 s on 32 vCPUs (Intel Xeon).", "CCSD(T) in a triple-zeta basis, and MP2 in that and a quadruple-zeta one, in PySCF, 4 runs (4 to 5 atoms): 162 to 515 s each on 8 vCPUs (AMD EPYC)."]}